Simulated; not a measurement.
{"property": "local vibrational modes of a defect", "host": "wurtzite AlN", "formula": "AlN", "defect": "a vacancy of N paired with an interstitial H", "symbol": "v_N–H_i", "charge": "-2", "space_group_of_the_host": "P6_3mc", "series": ["Local modes of an interstitial H paired with another defect, in wurtzite AlN", "Local modes of v_N–H_i in wurtzite AlN, by charge", "Local modes of v_N–H_i(-2) across hosts"], "method": "Every value is calculated by DFT, and not measured, in the plane-wave PAW program VASP 6.6.1, and is in the meta-GGA r²SCAN unless it's under another method's name. The cell has 72 sites, on the lattice of r²SCAN in our DFT code, with one mean-value k-point, a cutoff of 500 eV and the PAW files Al, H_GW and N_GW_new. Its charge has a uniform background, and its forces no correction for that. Each run began with a rough one in PBEsol, from neutral atoms, whose mismatch in charge can set off a BRMIX warning there. The form and spin that it starts from were the lowest at this charge in HSE06, in a search of many sites, shapes and spins in our DFT code, on an earlier build, in which this charge is stable for some Fermi levels. That leaves out states whose carrier spreads into the host's bands. Such a search misses a lower form in about 4% of cases. r²SCAN relaxed that start, and moved the light atom (H#1) by ±0.02 Å along three axes. The other force constants began as the perfect supercell's in r²SCAN, with guessed springs for new bonds. Those that a local mode needs were then calculated, by further moves along it, until at least 95% of it lay along calculated moves. That analysis is by our own code. To compare methods, the screened hybrid HSE06 and the GGAs PBEsol and RPBE were each set to relax the defect in that cell, and to move it there along the highest of those modes, up to three (only the highest of a degenerate set), allowing for a small change in their shape. All keep that one lattice. Each method's own would change its values. There is no dispersion term, spin–orbit coupling, temperature or zero-point expansion of the lattice.", "lab_check": "For modes of H, r²SCAN passed a check against 43 measured lines, mostly stretches, in Si, Ge, III–V and II–VI compounds and oxides. Taking the anharmonic fundamental where one is given, it was 3.3% off on average and 12% at worst, and its changes between defects in one host were 15% off, with the right sign in all 61 that were over 3%. Ten of those stretches have only a harmonic value, which was 5% too high on average. With the same anharmonic shifts, HSE06 was about 4% off (mostly too high), PBEsol 6% (mostly too low) and RPBE 3%. Over both H and heavier atoms, 45 isotope shifts were 4.6% off. Most of the measured lines were read in abstracts, reviews and tables, and no mode in a gap of the host's bands was among them.", "known_error": "In 95 defects in oxides, nitrides and other crystals with wide gaps, a cell of about twice this size changed local modes by 0.5% on average and 2.6% at most, but for one that relaxed otherwise. A 2×2×2 k-mesh changed those of about 120 defects by 0.2% on average and 3% at most. Harder PAW files at 950 eV changed 115 defects' modes by 0.5% on average and 7% at most. Moving every atom changed three defects' by at most 0.2%. A mode near a band's edge can count as local in one cell and not in another, and one can be missed if it's weakly localised, above all in a gap, or if it lies mostly on a displaced neighbour. Under 1,000 cm⁻¹ HSE06's values, which come from its forces, are now and then rough. ", "definitions": "A local mode here lies outside the perfect crystal's phonon bands (over 1% above their top, or in a gap and 2.5% clear of them), and has at least 30% of its kinetic energy on the light atoms and their neighbours. The defect's other atoms may have modes of their own, which are given apart, and only where they were calculated and lie over 2% above the bands. The point group is that of the atoms within about 3 Å of the defect, to 0.05 Å. Modes that it makes degenerate are given as one, at their mean, since the cell's shape and its k-points can split them, and can lower the point group too. Wavenumbers are harmonic unless they're called anharmonic, and are for each element's commonest isotope. Whether a mode shows in infrared absorption or Raman scattering isn't calculated. A light atom's force constants and own wavenumbers are with every other atom held, along its three principal axes, and aren't lines of a spectrum. Its quartiles are those of the wavenumbers among which its kinetic energy along that axis is shared once all atoms move. Inside the host's bands these are rough, since they rest mostly on the perfect crystal's force constants, and are no sharp lines. A small v is a vacancy.", "structure_in_r²SCAN": {"shape": "One H lies between the sites, with 3 Al at 1.62 to 1.93 Å. A 4-fold site of N is empty, 1.95 Å from the H.", "point_group": "Cs", "atoms_Å": {"H#1": "0.000 0.000 0.000", "Al#2": "1.313 -0.785 -0.537", "Al#3": "-0.023 1.538 -0.516", "Al#4": "-1.613 -0.931 -0.493"}, "largest_force_left_eV/Å": 0.008}, "electrons_in_r²SCAN": {"net_spin_μB": 0, "least_gap_within_one_spin_at_the_k_point_eV": 1.17, "energies_of_other_net_spins_above_it_unrelaxed_eV": {"2 μB": 0.56}}, "top_of_the_host's_phonon_bands_in_r²SCAN": "898 cm⁻¹, from the force constants of a perfect cell of 160 sites. Those lack the long-range field of the longest longitudinal optical waves, which may lie higher, or in a gap. Without that field a gap among the optical bands can also close, and a mode in it then isn't listed.", "local_modes": [{"r²SCAN_wavenumber_cm⁻¹": 2119, "degeneracy": 1, "lies": "136% above the host's phonon bands", "shares_of_its_kinetic_energy": {"H#1": 0.98}, "moves_for_a_longest_of_1": {"H#1": "-0.50 0.86 0.01"}, "changes_of_bonds_with_those_moves": {"H#1–Al#2": 0.84, "H#1–Al#3": -0.84}, "direction_of_H#1's_move": "90° from the c axis", "isotopes_in_r²SCAN": [{"change": "D in place of H at H#1", "wavenumber_cm⁻¹": 1512, "shift_cm⁻¹": -607.2, "ratio_of_H's_to_D's": 1.402}], "by_method_cm⁻¹": {"r²SCAN": 2119, "HSE06": 2092, "PBEsol": 2021, "RPBE": 2048}, "methods'_range_as_%_of_their_mean": 4.7}, {"r²SCAN_wavenumber_cm⁻¹": 1451, "degeneracy": 1, "lies": "62% above the host's phonon bands", "shares_of_its_kinetic_energy": {"H#1": 0.95}, "moves_for_a_longest_of_1": {"H#1": "0.80 0.47 -0.36"}, "changes_of_bonds_with_those_moves": {"H#1–Al#2": -0.57, "H#1–Al#3": -0.57, "H#1–Al#4": 0.8}, "direction_of_H#1's_move": "69° from the c axis", "isotopes_in_r²SCAN": [{"change": "D in place of H at H#1", "wavenumber_cm⁻¹": 1059, "shift_cm⁻¹": -392.0, "ratio_of_H's_to_D's": 1.37}], "by_method_cm⁻¹": {"r²SCAN": 1451, "HSE06": 1440, "PBEsol": 1401, "RPBE": 1418}, "methods'_range_as_%_of_their_mean": 3.6}, {"r²SCAN_wavenumber_cm⁻¹": 1173, "degeneracy": 1, "lies": "31% above the host's phonon bands", "shares_of_its_kinetic_energy": {"H#1": 0.93}, "moves_for_a_longest_of_1": {"H#1": "0.32 0.18 0.93"}, "changes_of_bonds_with_those_moves": {"H#1–Al#2": 0.15, "H#1–Al#3": 0.14, "H#1–Al#4": 0.6}, "direction_of_H#1's_move": "21° from the c axis", "isotopes_in_r²SCAN": [{"change": "D in place of H at H#1", "no_value": "It then mixes with other modes, or no longer counts as local."}], "by_method_cm⁻¹": {"r²SCAN": 1173, "HSE06": 1172, "PBEsol": 1131, "RPBE": 1149}, "methods'_range_as_%_of_their_mean": 3.6}], "light_atoms_in_r²SCAN": [{"atom": "H#1", "neighbours_Å": {"Al#2": 1.622, "Al#3": 1.623, "Al#4": 1.927}, "principal_axes": [{"axis": "-0.50 0.86 0.01", "force_constant_eV/Å²": 16.4, "own_wavenumber_cm⁻¹": 2103, "quartiles_cm⁻¹": [2120, 2120, 2120]}, {"axis": "0.81 0.47 -0.36", "force_constant_eV/Å²": 7.46, "own_wavenumber_cm⁻¹": 1418, "quartiles_cm⁻¹": [1450, 1450, 1450]}, {"axis": "0.31 0.17 0.93", "force_constant_eV/Å²": 4.86, "own_wavenumber_cm⁻¹": 1145, "quartiles_cm⁻¹": [1170, 1170, 1170]}], "harmonic_zero_point_energy_saved_by_D_meV": 84}], "bonds_by_method_Å": {"mean from H#1 to Al#2 and Al#3": {"r²SCAN": 1.622, "HSE06": 1.628, "PBEsol": 1.643, "RPBE": 1.634}}, "host_crystal": {"primitive_cell_Å": ["3.1071 0.0000 0.0000", "-1.5536 2.6908 0.0000", "0.0000 0.0000 4.9789"], "supercell_matrices": {"72 sites": [[-3, -1, -1], [3, 1, -1], [0, -3, 1]]}}, "run_times": ["r²SCAN relaxation, force constants and local modes, in VASP, in the small cell (72 atoms): 811 s on 16 vCPUs (AMD EPYC).", "HSE06 relaxation and displacements, in VASP, in the small cell (72 atoms): 795 s on 16 vCPUs (AMD EPYC).", "PBEsol relaxation and displacements, in VASP, in the small cell (72 atoms): 169 s on 16 vCPUs (AMD EPYC).", "RPBE relaxation and displacements, in VASP, in the small cell (72 atoms): 209 s on 16 vCPUs (AMD EPYC).", "r²SCAN single point at another spin, in VASP, in the small cell (72 atoms): 111 s on 16 vCPUs (AMD EPYC)."]}